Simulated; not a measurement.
{"material": "P-6m2 MoP(0001) on P3₂21 SiO₂(10-10)", "family": "metals on semiconductors and insulators", "design": {"substrate": "SiO2", "film": "MoP", "fit": 1}, "method": "One abrupt interface between two stoichiometric slabs in vacuum, at 0 K, with the film strained to the substrate. Indices are on the axes of each space group's standard setting. Each crystal was relaxed beforehand in r²SCAN+rVV10 in VASP. The learned potential PET-MAD ranked its faces and endings, and with D3 chose the arrangement, and but for magnetic metals and some other magnets set the film's thinning and inner displacements and each slab's far face, which DFT holds as they are. r²SCAN+rVV10 in our DFT code (PAW, 480 eV, dipole correction) relaxed up to 6 Å on each side of the interface, and the same atoms of each slab alone, for up to three pairs of endings. The values are those of the pair with the highest work of separation less the cost of its two cuts, which is the potential's less what the bare slabs gain in DFT. That pair's bare substrate is then looked up in a table, made once beforehand, of the slabs that this library's calculations relaxed for the same cut of that face. The lowest in the same cell and on the same k-mesh is taken, unless one on another mesh, or in a smaller cell that tiles this one, is clearly lower. Any with more paired anions is passed over. The table's slab is run as it stands, in this cell and on this k-mesh, and here it's 0.68 J/m² lower than the search's own. So the work of separation, the substrate's bare levels and the dipole are that slab's. The bare film is the search's own, and may not be its lowest. The field that carries the joined cell's band edges to the interface is still fitted with the search's own slab. Band edges are those of the unstrained bulk crystals in HSE06, plus any spin–orbit shift, lined up by the atoms' potentials in each slab's middle, and followed to the interface along any field there.", "check_against_measurements": {"summary": "The barriers were compared with published measurements on 249 pairs, whatever face was measured and with a pair's two barriers related by its measured gap, and were 0.45 eV off for electrons and 0.53 for holes (root mean square), with the largest misses on wide gaps. Their differences between two substrates under one metal beat predicting none, though for electrons only narrowly without the gaps of over 5 eV, but those between two metals on one substrate didn't: they were 0.44 eV off against 0.38, though 70% of those measured at 0.2 eV or more had the right sign. The works were compared with those of 62 pairs, mostly from liquid drops on ceramics or glass and then raised by 28% (the median by which the solid metals' calculated surface energies exceed their liquids' measured surface tensions), and were 0.76 J/m² too high on average, most of all on nitrides, SiC and diamond, and their differences were worse than predicting none (1.04 against 0.54 J/m²). The dipole is unchecked. Where two metals' barriers were calculated to differ by 0.65 eV or more, the measured difference was typically a third of that, so a ranking of metals is the calculation's, and may not hold in real contacts. The 25 electron barriers that were calculated at 0.6 eV or less, with 1.5 eV or more for holes, were 0.5 eV too low on average. About a fifth of the library was added after this comparison: most of its magnets, ordered alloys and semimetals, every crystal of over 24 atoms, and those with Pr, Nd or a noble gas. Eleven electron barriers with those metals, seven of them Cr's, were then 0.77 eV off, or 0.43 without Cr on BN, which was 2.2 eV too low. Three more were stopped unfinished.", "properties": {"electron barrier": {"bar": "missed, with an error in a change of substrate of 0.63 eV, against a bar of 0.40 and 1.31 for predicting no change", "least_change_taken_as_resolved": "0.65 eV"}, "hole barrier": {"bar": "missed, with an error in a change of substrate of 0.80 eV, against a bar of 0.40 and 1.71 for predicting no change", "least_change_taken_as_resolved": "0.8 eV"}}, "failed": {"a barrier's change between two metals on one substrate": "an error of 0.44 eV, against a bar of 0.40 and 0.38 for predicting no change", "work of separation": "an error in a change of 1.04 J/m², against a bar of 0.45 and 0.54 for predicting no change"}}, "known_limit": "Against measurements of liquid metals on crystals with a gap, this method's works of separation did worse than predicting no change. They are those of ideal, clean faces, and can be many times the measured ones, above all on diamond, SiC and nitrides.", "warnings": ["Nothing tests how far the two crystals would react in time, or whether this interface could be grown. Other faces, endings or oxygen contents can give very different values."], "caution": "Some of these results are doubtful; see the notes after them.", "substrate": {"formula": "SiO2", "space_group": "P3_221", "lattice_lengths_A": [4.874, 4.874, 5.383], "face": "(10-10)", "cells_in_the_ending": 1, "outer_planes_before_relaxing": "O, SiO at 0.7 Å, SiO at 1.2 Å, O at 1.9 Å", "on_the_relaxed_bare_face": "each element's outermost atom lies at a depth of 0.0 Å for O and 0.6 Å for Si", "hse06_gap_eV": 7.86, "r2scan_rvv10_gap_without_spin_orbit_coupling_eV": 6.59, "spin_orbit_coupling_included": false, "bare_ionisation_energy_eV": 9.02, "bare_electron_affinity_eV": 1.15}, "film": {"formula": "MoP", "space_group": "P-6m2", "lattice_lengths_A": [3.229, 3.229, 3.18], "face": "(0001)", "cells_in_the_ending": 1, "outer_planes_before_relaxing": "Mo, P at 1.6 Å", "on_the_relaxed_bare_face": "each element's outermost atom lies at a depth of 0.0 Å for Mo and 1.4 Å for P", "note": "The lattice lengths are the unstrained crystal's, and the bare levels the strained film's.", "bare_work_function_eV": 4.24}, "fit": "6 cells of MoP(0001) on 2 of SiO₂(10-10), with [10-10] along [0001], in 52.5 Å² and 138 atoms; the film is strained by +0.6% and −3.8% in the plane and +1.1% along its normal", "values": {"electron_barrier_eV": 3.32, "hole_barrier_eV": 4.55, "work_of_separation_J_per_m2": 2.44, "shortest_distance_across_A": 1.96, "interface_dipole_eV": -0.23}, "standard_errors": {}, "definitions": {"electron_barrier_eV": "The substrate's conduction edge less the Fermi level.", "hole_barrier_eV": "The Fermi level less the substrate's valence edge.", "work_of_separation_J_per_m2": "The energy to part the interface into two relaxed slabs, with the film still strained.", "shortest_distance_across_A": "The shortest distance between an atom of the substrate and one of the film.", "interface_dipole_eV": "How far joining raises the film's levels against the substrate's, from where a common vacuum level puts them."}, "search": ["the learned potential PET-MAD, with D3's dispersion, relaxed 64 placings of 4 pairs of endings, and has a work of separation of 3.09 J/m² for this one, against its own bare slabs", "SiO₂ ends, before relaxing and in one cell of its face, in O, SiO at 0.7 Å, SiO at 1.2 Å, O at 1.9 Å", "MoP ends, before relaxing and in one cell of its face, in Mo, P at 1.6 Å"], "other_endings": ["with SiO₂ ending in O, Si at 0.6 Å, O at 1.1 Å, O at 1.7 Å, the search's own cells rank 0.65 J/m² behind in the same DFT, and that pair was taken no further", "with MoP ending in P, Mo at 1.6 Å, the search's own cells rank 0.85 J/m² behind in the same DFT, and that pair was taken no further"], "bonding": "shortest distance across 1.96 Å (Mo–O, the film's atom first); contacts within 1.17 times their covalent radii and 0.7 Å of both atoms' shortest: Mo–O 13.3 per nm² at 1.96–2.37 Å, Mo–Si 9.5 per nm² at 2.64–2.88 Å", "structure": {"cell_A": [[0.0, 5.383, 0.0], [-9.748, 0.0, 0.0], [0.0, 0.0, 48.0]], "symbols": "O Si O O O Si Si O O O Si O O O Si Si O O O Si O O O Si Si O O O Si O O O Si Si O O O Si O O O Si Si O O O Si O O O Si Si O O O Si O O O Si Si O O O Si O O O Si Si O O O Si O O O Si Si O O O Si O O O Si Si O O P Mo P Mo P Mo P Mo P Mo P Mo P Mo P Mo P Mo P Mo P Mo P Mo P Mo P Mo P Mo P Mo P Mo P Mo P Mo P Mo P Mo P Mo P Mo P Mo", "substrate_atoms": 90, "positions_from_the_learned_potential_A": [[-0.4, 4.51, 7.04], [-4.91, 3.75, 8.29], [-0.74, 2.42, 8.83], [-3.8, 4.2, 9.39], [-2.75, 1.18, 9.98], [-1.28, 1.79, 10.22], [-3.71, 5.38, 10.5], [-0.32, 0.6, 10.73], [-1.31, 2.97, 11.32], [-3.18, 4.76, 11.88], [-2.26, 3.58, 12.49], [-3.2, 2.4, 13.05], [-1.33, 4.19, 13.65], [-0.35, 1.19, 14.22], [-3.74, 1.79, 14.44], [-1.31, 0.0, 14.74], [-2.78, 0.6, 14.97], [-3.77, 2.98, 15.54], [-0.76, 4.78, 16.14], [-4.7, 3.59, 16.7], [-0.76, 2.4, 17.27], [-3.77, 4.19, 17.87], [-2.78, 1.19, 18.44], [-1.31, 1.79, 18.67], [-3.74, 0.0, 18.97], [-0.35, 0.6, 19.19], [-1.33, 2.98, 19.76], [-3.2, 4.78, 20.36], [-2.26, 3.59, 20.93], [-3.2, 2.4, 21.49], [-1.33, 4.19, 22.09], [-0.35, 1.19, 22.66], [-3.74, 1.79, 22.89], [-1.31, 0.01, 23.17], [-2.78, 0.6, 23.41], [-3.79, 2.96, 24.0], [-0.72, 4.85, 24.57], [-4.8, 3.5, 25.14], [-0.81, 2.52, 25.67], [-3.9, 4.05, 26.37], [-2.73, 1.01, 26.68], [-1.36, 1.78, 26.96], [-3.58, 5.2, 27.49], [-0.37, 0.61, 27.53], [-1.36, 2.77, 28.3], [-5.28, 4.51, 7.04], [-0.03, 3.75, 8.29], [-5.61, 2.42, 8.83], [-8.67, 4.2, 9.39], [-7.62, 1.18, 9.98], [-6.15, 1.79, 10.22], [-8.59, 5.38, 10.5], [-5.19, 0.6, 10.73], [-6.19, 2.97, 11.32], [-8.05, 4.76, 11.88], [-7.13, 3.58, 12.49], [-8.07, 2.4, 13.05], [-6.2, 4.19, 13.65], [-5.22, 1.19, 14.22], [-8.62, 1.79, 14.44], [-6.18, 0.0, 14.74], [-7.66, 0.6, 14.97], [-8.64, 2.98, 15.54], [-5.64, 4.78, 16.14], [-9.57, 3.59, 16.7], [-5.64, 2.4, 17.27], [-8.64, 4.19, 17.87], [-7.66, 1.19, 18.44], [-6.18, 1.79, 18.67], [-8.62, 0.0, 18.97], [-5.22, 0.6, 19.19], [-6.2, 2.98, 19.76], [-8.07, 4.78, 20.36], [-7.14, 3.59, 20.93], [-8.07, 2.4, 21.49], [-6.2, 4.19, 22.09], [-5.22, 1.19, 22.66], [-8.62, 1.79, 22.89], [-6.18, 5.38, 23.19], [-7.66, 0.61, 23.42], [-8.63, 2.99, 23.99], [-5.69, 4.73, 24.59], [-9.55, 3.66, 25.12], [-5.76, 2.23, 25.59], [-8.61, 4.21, 26.32], [-7.54, 0.96, 27.44], [-6.15, 1.78, 27.09], [-8.71, 5.12, 27.67], [-4.99, 0.75, 27.67], [-6.2, 3.16, 27.9], [-2.84, 1.81, 40.96], [-2.84, 3.62, 39.34], [-2.84, 1.81, 37.74], [-2.84, 3.62, 36.13], [-2.84, 1.81, 34.51], [-2.85, 3.62, 32.9], [-2.86, 1.82, 31.17], [-2.72, 3.77, 29.68], [-6.09, 1.81, 40.96], [-6.09, 3.62, 39.34], [-6.09, 1.81, 37.74], [-6.09, 3.62, 36.13], [-6.09, 1.8, 34.52], [-6.09, 3.61, 32.95], [-6.09, 1.81, 31.3], [-6.12, 3.61, 29.79], [-4.47, 4.5, 40.96], [-4.47, 0.93, 39.34], [-4.47, 4.5, 37.74], [-4.47, 0.93, 36.13], [-4.46, 4.5, 34.51], [-4.46, 0.93, 32.93], [-4.47, 4.46, 31.27], [-4.56, 0.84, 29.81], [-9.34, 1.81, 40.96], [-9.34, 3.62, 39.34], [-9.34, 1.81, 37.74], [-9.34, 3.62, 36.13], [-9.34, 1.81, 34.51], [-9.35, 3.63, 32.92], [-9.29, 1.83, 31.25], [-9.51, 3.67, 29.75], [-7.72, 4.5, 40.96], [-7.72, 0.93, 39.34], [-7.72, 4.5, 37.74], [-7.72, 0.93, 36.13], [-7.72, 4.5, 34.52], [-7.72, 0.93, 32.94], [-7.74, 4.47, 31.26], [-7.66, 0.89, 29.82], [-1.22, 4.5, 40.96], [-1.22, 0.93, 39.34], [-1.22, 4.5, 37.74], [-1.22, 0.93, 36.13], [-1.22, 4.51, 34.51], [-1.22, 0.96, 32.91], [-1.24, 4.58, 31.27], [-1.08, 1.03, 29.71]], "relaxed_positions_A": [[-0.4, 4.51, 7.04], [-4.91, 3.75, 8.29], [-0.74, 2.42, 8.83], [-3.8, 4.2, 9.39], [-2.75, 1.18, 9.98], [-1.28, 1.79, 10.22], [-3.71, 5.38, 10.5], [-0.32, 0.6, 10.73], [-1.31, 2.97, 11.32], [-3.18, 4.76, 11.88], [-2.26, 3.58, 12.49], [-3.2, 2.4, 13.05], [-1.33, 4.19, 13.65], [-0.35, 1.19, 14.22], [-3.74, 1.79, 14.44], [-1.31, 0.0, 14.74], [-2.78, 0.6, 14.97], [-3.77, 2.98, 15.54], [-0.76, 4.78, 16.14], [-4.7, 3.59, 16.7], [-0.76, 2.4, 17.27], [-3.77, 4.19, 17.87], [-2.78, 1.19, 18.44], [-1.31, 1.79, 18.67], [-3.74, 0.0, 18.97], [-0.35, 0.6, 19.19], [-1.33, 2.98, 19.76], [-3.2, 4.78, 20.36], [-2.26, 3.59, 20.93], [-3.2, 2.4, 21.49], [-1.33, 4.19, 22.09], [-0.35, 1.19, 22.66], [-3.74, 1.79, 22.89], [-1.31, 0.01, 23.18], [-2.78, 0.6, 23.4], [-3.79, 2.97, 23.99], [-0.72, 4.84, 24.57], [-4.79, 3.49, 25.15], [-0.79, 2.49, 25.64], [-3.89, 4.04, 26.37], [-2.71, 0.97, 26.63], [-1.36, 1.75, 26.93], [-3.57, 5.2, 27.49], [-0.36, 0.6, 27.52], [-1.36, 2.76, 28.25], [-5.28, 4.51, 7.04], [-0.03, 3.75, 8.29], [-5.61, 2.42, 8.83], [-8.67, 4.2, 9.39], [-7.62, 1.18, 9.98], [-6.15, 1.79, 10.22], [-8.59, 5.38, 10.5], [-5.19, 0.6, 10.73], [-6.19, 2.97, 11.32], [-8.05, 4.76, 11.88], [-7.13, 3.58, 12.49], [-8.07, 2.4, 13.05], [-6.2, 4.19, 13.65], [-5.22, 1.19, 14.22], [-8.62, 1.79, 14.44], [-6.18, 0.0, 14.74], [-7.66, 0.6, 14.97], [-8.64, 2.98, 15.54], [-5.64, 4.78, 16.14], [-9.57, 3.59, 16.7], [-5.64, 2.4, 17.27], [-8.64, 4.19, 17.87], [-7.66, 1.19, 18.44], [-6.18, 1.79, 18.67], [-8.62, 0.0, 18.97], [-5.22, 0.6, 19.19], [-6.2, 2.98, 19.76], [-8.07, 4.78, 20.36], [-7.14, 3.59, 20.93], [-8.07, 2.4, 21.49], [-6.2, 4.19, 22.09], [-5.22, 1.19, 22.66], [-8.62, 1.79, 22.89], [-6.18, 5.38, 23.2], [-7.66, 0.61, 23.42], [-8.62, 3.0, 23.97], [-5.69, 4.72, 24.59], [-9.53, 3.65, 25.12], [-5.75, 2.22, 25.58], [-8.59, 4.21, 26.3], [-7.52, 0.96, 27.45], [-6.14, 1.81, 27.11], [-8.69, 5.11, 27.68], [-4.96, 0.79, 27.67], [-6.2, 3.23, 27.84], [-2.83, 1.84, 40.95], [-2.83, 3.66, 39.33], [-2.83, 1.84, 37.73], [-2.83, 3.65, 36.12], [-2.83, 1.84, 34.5], [-2.83, 3.66, 32.88], [-2.85, 1.84, 31.19], [-2.71, 3.75, 29.68], [-6.08, 1.84, 40.95], [-6.08, 3.66, 39.33], [-6.08, 1.84, 37.73], [-6.08, 3.65, 36.12], [-6.07, 1.82, 34.51], [-6.08, 3.65, 32.93], [-6.07, 1.8, 31.31], [-6.12, 3.53, 29.78], [-4.45, 4.53, 40.95], [-4.45, 0.96, 39.33], [-4.45, 4.53, 37.73], [-4.45, 0.96, 36.12], [-4.45, 4.52, 34.5], [-4.44, 0.95, 32.92], [-4.47, 4.48, 31.21], [-4.52, 0.93, 29.81], [-9.33, 1.84, 40.95], [-9.33, 3.66, 39.33], [-9.33, 1.84, 37.73], [-9.33, 3.65, 36.12], [-9.32, 1.84, 34.51], [-9.34, 3.66, 32.9], [-9.26, 1.84, 31.26], [-9.5, 3.67, 29.74], [-7.7, 4.53, 40.95], [-7.7, 0.96, 39.33], [-7.7, 4.53, 37.73], [-7.7, 0.96, 36.12], [-7.71, 4.52, 34.51], [-7.7, 0.94, 32.93], [-7.72, 4.49, 31.24], [-7.65, 0.95, 29.82], [-1.2, 4.53, 40.95], [-1.2, 0.96, 39.33], [-1.2, 4.53, 37.73], [-1.2, 0.96, 36.12], [-1.21, 4.53, 34.5], [-1.2, 0.98, 32.89], [-1.23, 4.59, 31.25], [-1.07, 1.11, 29.72]], "largest_force_eV_per_A": 0.073}, "notes_on_the_results": {"warnings": ["Alone, the slab of SiO₂ has states deep in its gap, as a face that isn't fully reconstructed does. Its bare levels, the dipole and the work may therefore be far from a real surface's, and so may the line-up where the crystals hardly bond.", "Alone, the slab of SiO₂ has rearranged, moving an atom of O by 2.5 Å. Its bare levels are that slab's, and the work is measured against it.", "The method joins the film to the table's slab again only where under 0.5 J/m² of work is left, so this joined cell is the search's own, and may not be the lowest. A lower one would have a higher work, and could have another line-up and dipole.", "The comparison with measurements had each search's own bare slabs and joined cell, so it doesn't test a work that is found this way."]}, "run_times": ["structure search with the learned potential PET-MAD and D3 (138 atoms): 592 s on 16 vCPUs (AMD EPYC).", "r²SCAN+rVV10 potentials and edges of a bulk crystal in our DFT code (9 atoms): 8 s on 16 vCPUs (AMD EPYC).", "HSE06 band edges of a bulk crystal in our DFT code (9 atoms): 16 s on 16 vCPUs (AMD EPYC).", "r²SCAN+rVV10 relaxation of a slab in our DFT code, 7 runs (48 to 138 atoms): 39 to 600 s each on 16 vCPUs (AMD EPYC, Intel Xeon).", "r²SCAN+rVV10 single point of a slab in our DFT code, 7 runs (48 to 138 atoms): 21 to 254 s each on 16 vCPUs (AMD EPYC, Intel Xeon).", "r²SCAN+rVV10 single point of the table's slab in our DFT code (90 atoms): 75 s on 16 vCPUs (Intel Xeon).", "HSE06 band edges of SiO₂, at listed points and over the zone, in our DFT code (9 atoms): 8 s on 16 vCPUs (AMD EPYC)."]}